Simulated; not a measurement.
{"series": "Wet etching by water, helped by NH₃, with 3 further water molecules: MH₂(OH)–M′H₃", "what_changes": "the elements M and M′", "about": "These values are gathered from the members' own records, and the series may have further members that aren't given here. A pair of members is compared in the methods that have both. The methods disagree on it if two put it in opposite orders, each by more than any stated margin, and it's otherwise too close to tell if one is within that margin. Signs are counted likewise. A percentage is null where the mean size is within the margin. Agreement between methods doesn't show that they're right.", "quantities": [{"quantity": "the free-energy barrier at 25 °C, in kJ/mol, as the largest rise from the separate reactants, their complex or an intermediate", "methods_and_checks": ["Each cluster is a free molecule, whose name gives the bond that breaks after a dash, or as atoms 1 and 2 of its SMILES, and one step's rate isn't a film's etch rate. The functionals' values are def2-TZVPD single points by PySCF 2.15.1, in SMD water unless another continuum is named, on B3LYP-D4's structures, which a learned potential proposed, and with B3LYP-D4's vibrations. Any CCSD(T) is Psi4 1.11's DLPNO, with MP2's correction to the basis limit and ωB97M-V's solvation. The separate reactants are the cluster alone, and the etchant with its waters, each at 1 mol/L but for water, which is pure. Every method's barrier is along the path whose top is the lowest found by ωB97M-V, though it may start from a minimum beside that path, and every method's highest free energy is on that same path, which needn't be the lowest by the other methods. These calculations missed their check against measurements. ωB97M-V's barriers are 13 kJ/mol (17%) off on average for molecules in water, and order 49 of 53 clearly different pairs rightly, but its differences are about as far off as the measured ones are large. Against films' etch rates it's 27 kJ/mol (30%) off for Si, Ge and their compounds, and 44 (54%) too low for metals' oxides. It orders only 24 of 35 clear pairs of films rightly, and wrongly makes nitride faster than silica in dilute HF, and Ge slower than Si in H₂O₂.", "Water's own path also runs in such a bath, so a barrier above water's doesn't mean that this etchant slows the step."], "members": [{"member": "SiH₂(OH)–SiH₃", "note": "Associative.", "ωB97M-V": 53.4, "PBE0-D3(BJ)": 52.7, "r²SCAN-D4": 51.0, "LC-ωPBE-D3(BJ)": 67.9, "CCSD(T)": 63.8, "ωB97M-V in C-PCM": 52.6}, {"member": "SiH₂(OH)–GeH₃", "note": "Associative.", "ωB97M-V": 49.0, "PBE0-D3(BJ)": 44.1}, {"member": "GeH₂(OH)–SiH₃", "note": "Direct.", "ωB97M-V": 125.4, "PBE0-D3(BJ)": 122.4, "r²SCAN-D4": 123.0, "LC-ωPBE-D3(BJ)": 137.3, "ωB97M-V in C-PCM": 127.2}, {"member": "GeH₂(OH)–GeH₃", "note": "Associative.", "ωB97M-V": 116.9, "PBE0-D3(BJ)": 107.2, "r²SCAN-D4": 98.5, "LC-ωPBE-D3(BJ)": 119.8, "ωB97M-V in C-PCM": 114.6}]}, {"quantity": "the path's highest free energy above the separate reactants at 25 °C, in kJ/mol", "methods_and_checks": ["Each cluster is a free molecule, whose name gives the bond that breaks after a dash, or as atoms 1 and 2 of its SMILES, and one step's rate isn't a film's etch rate. The functionals' values are def2-TZVPD single points by PySCF 2.15.1, in SMD water unless another continuum is named, on B3LYP-D4's structures, which a learned potential proposed, and with B3LYP-D4's vibrations. Any CCSD(T) is Psi4 1.11's DLPNO, with MP2's correction to the basis limit and ωB97M-V's solvation. The separate reactants are the cluster alone, and the etchant with its waters, each at 1 mol/L but for water, which is pure. Every method's barrier is along the path whose top is the lowest found by ωB97M-V, though it may start from a minimum beside that path, and every method's highest free energy is on that same path, which needn't be the lowest by the other methods. These calculations missed their check against measurements. ωB97M-V's barriers are 13 kJ/mol (17%) off on average for molecules in water, and order 49 of 53 clearly different pairs rightly, but its differences are about as far off as the measured ones are large. Against films' etch rates it's 27 kJ/mol (30%) off for Si, Ge and their compounds, and 44 (54%) too low for metals' oxides. It orders only 24 of 35 clear pairs of films rightly, and wrongly makes nitride faster than silica in dilute HF, and Ge slower than Si in H₂O₂.", "Water's own path also runs in such a bath, so a barrier above water's doesn't mean that this etchant slows the step."], "members": [{"member": "SiH₂(OH)–SiH₃", "ωB97M-V": 53.4, "PBE0-D3(BJ)": 52.7, "r²SCAN-D4": 51.0, "LC-ωPBE-D3(BJ)": 67.9, "CCSD(T)": 63.8, "ωB97M-V in C-PCM": 52.6}, {"member": "SiH₂(OH)–GeH₃", "ωB97M-V": 49.0, "PBE0-D3(BJ)": 44.1}, {"member": "GeH₂(OH)–SiH₃", "ωB97M-V": 125.4, "PBE0-D3(BJ)": 122.4, "r²SCAN-D4": 123.0, "LC-ωPBE-D3(BJ)": 137.3, "ωB97M-V in C-PCM": 127.2}, {"member": "GeH₂(OH)–GeH₃", "ωB97M-V": 116.9, "PBE0-D3(BJ)": 107.2, "r²SCAN-D4": 98.5, "LC-ωPBE-D3(BJ)": 119.8, "ωB97M-V in C-PCM": 114.6}]}]}